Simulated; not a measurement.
{"material": "F-43m TiPtGe(110) on Pm-3m CsPbBr₃(110)", "family": "junctions of semiconductors and insulators", "design": {"substrate": "CsPbBr3 Pm-3m", "film": "TiPtGe", "fit": 1}, "method": "One abrupt interface between two stoichiometric slabs in vacuum, at 0 K, with the film strained to the substrate. Indices are on the axes of each space group's standard setting. Each crystal was relaxed beforehand in r²SCAN+rVV10 in VASP. The learned potential PET-MAD ranked its faces and endings, and with D3 chose the arrangement, and but for magnetic metals and some other magnets set the film's thinning and inner displacements and each slab's far face, which DFT holds as they are. r²SCAN+rVV10 in our DFT code (PAW, 480 eV, dipole correction) relaxed up to 6 Å on each side of the interface, and the same atoms of each slab alone, for up to three pairs of endings. The values are those of the pair with the highest work of separation less the cost of its two cuts, which is the potential's less what the bare slabs gain in DFT. Band edges are those of the unstrained bulk crystals in HSE06, plus any spin–orbit shift, lined up by the atoms' potentials in each slab's middle, and followed to the interface along any field there. The spin–orbit shifts of CsPbBr₃ are HSE06's own, on that build. They're how far the whole zone's edges move, against the mean potential, when the coupling is turned on. The spin–orbit shifts of TiPtGe are from r²SCAN in VASP.", "check_against_measurements": {"summary": "The valence offsets were compared with published measurements on 103 pairs, whatever face was measured, and the conduction offsets on 40, many of them derived from measured gaps. They were 0.91 and 0.93 eV off (root mean square). Half of the valence offsets were within 0.38 eV, but 19 missed by over 1 eV, and the worst by 3.9 eV. Sorted afterwards, those with a face that is said to be made neutral by a partly filled plane, or with a warning of a field, did no better than predicting no change, and those with a gap of over 6 eV were about 1.2 eV off. The work and the dipole are unchecked. About a fifth of the library was added after this comparison: most of its magnets, ordered alloys and semimetals, every crystal of over 24 atoms, and those with Pr, Nd or a noble gas.", "properties": {"valence offset": {"bar": "missed, with a mean error in a change of 0.92 eV, against a bar of 0.35 and 1.76 for predicting no change", "least_change_taken_as_resolved": "0.95 eV"}, "conduction offset": {"bar": "missed, with a mean error in a change of 0.70 eV, against a bar of 0.35 and 1.42 for predicting no change", "least_change_taken_as_resolved": "0.95 eV"}}}, "known_limit": "Our DFT code often warns that a k-mesh, which is shifted off Γ, lacks the crystal's symmetry. For 107 bulk crystals with that warning, the HSE06 gaps were within 0.1 eV of VASP's. Its effect on the slabs is untested.", "warnings": ["Nothing tests how far the two crystals would react in time, or whether this interface could be grown. Other faces, endings or oxygen contents can give very different values."], "caution": "Some of these results are doubtful; see the notes after them.", "substrate": {"formula": "CsPbBr3", "space_group": "Pm-3m", "lattice_lengths_A": [5.88, 5.88, 5.88], "face": "(110)", "cells_in_the_ending": 1, "outer_planes_before_relaxing": "Br, CsPbBr at 2.1 Å (the cut goes through a plane of Br₂, and leaves it partly filled, with Br)", "on_the_relaxed_bare_face": "each element's outermost atom lies at a depth of 0.0 Å for Br, 1.2 Å for Pb and 1.8 Å for Cs", "hse06_gap_eV": 0.8, "r2scan_rvv10_gap_without_spin_orbit_coupling_eV": 1.89, "spin_orbit_coupling_included": true, "bare_ionisation_energy_eV": 5.36, "bare_electron_affinity_eV": 4.56}, "film": {"formula": "TiPtGe", "space_group": "F-43m", "lattice_lengths_A": [5.937, 5.937, 5.937], "face": "(110)", "cells_in_the_ending": 1, "outer_planes_before_relaxing": "TiPtGe, TiPtGe at 2.1 Å", "on_the_relaxed_bare_face": "each element's outermost atom lies at a depth of 0.0 Å for Ge, 0.1 Å for Ti and 0.2 Å for Pt", "note": "The lattice lengths are the unstrained crystal's, and the bare levels the strained film's.", "hse06_gap_eV": 1.5, "r2scan_rvv10_gap_without_spin_orbit_coupling_eV": 1.1, "spin_orbit_coupling_included": true, "bare_ionisation_energy_eV": 4.74, "bare_electron_affinity_eV": 3.23}, "fit": "2 cells of TiPtGe(110) on 1 of CsPbBr₃(110), with [001] along [001], in 48.9 Å² and 91 atoms; the film is strained by −0.9% and −0.9% in the plane and +0.9% along its normal", "values": {"valence_offset_eV": -0.43, "conduction_offset_eV": 0.27, "work_of_separation_J_per_m2": 1.02, "shortest_distance_across_A": 2.45, "interface_dipole_eV": -1.05, "alignment": "straddling (type I), with the lower conduction edge in CsPbBr₃ and the higher valence edge in CsPbBr₃"}, "standard_errors": {}, "definitions": {"valence_offset_eV": "The film's valence edge less the substrate's.", "conduction_offset_eV": "The film's conduction edge less the substrate's.", "work_of_separation_J_per_m2": "The energy to part the interface into two relaxed slabs, with the film still strained.", "shortest_distance_across_A": "The shortest distance between an atom of the substrate and one of the film.", "interface_dipole_eV": "How far joining raises the film's levels against the substrate's, from where a common vacuum level puts them."}, "search": ["the learned potential PET-MAD, with D3's dispersion, relaxed 32 placings, and has a work of separation of 1.13 J/m² for this one", "CsPbBr₃ ends, before relaxing and in one cell of its face, in Br, CsPbBr at 2.1 Å (the cut goes through a plane of Br₂, and leaves it partly filled, with Br)", "TiPtGe ends, before relaxing and in one cell of its face, in TiPtGe, TiPtGe at 2.1 Å"], "other_endings": [], "bonding": "shortest distance across 2.45 Å (Ti–Br, the film's atom first); contacts within 1.17 times their covalent radii and 0.7 Å of both atoms' shortest: Ti–Br 4.1 per nm² at 2.45–2.51 Å, Ge–Pb 2.0 per nm² at 2.81 Å, Pt–Pb 2.0 per nm² at 2.91 Å, Pt–Cs 2.0 per nm² at 4.35 Å", "structure": {"cell_A": [[5.88, 0.0, 0.0], [0.0, 8.316, 0.0], [0.0, 0.0, 56.0]], "symbols": "Br Cs Pb Br Br Br Cs Pb Br Br Br Cs Pb Br Br Br Cs Pb Br Br Br Cs Pb Br Br Ti Pt Ge Ti Pt Ge Ti Pt Ge Ti Pt Ge Ti Pt Ge Ti Pt Ge Ti Pt Ge Ti Pt Ge Ti Pt Ge Ti Pt Ge Ti Pt Ge Ti Pt Ge Ti Pt Ge Ti Pt Ge Ti Pt Ge Ti Pt Ge Ti Pt Ge Ti Pt Ge Ti Pt Ge Ti Pt Ge Ti Pt Ge Ti Pt Ge", "substrate_atoms": 25, "positions_from_the_learned_potential_A": [[2.94, 7.05, 6.78], [5.88, 8.3, 8.56], [2.93, 4.54, 7.99], [5.88, 4.3, 8.39], [2.93, 1.88, 9.99], [2.94, 5.79, 10.54], [0.0, 4.16, 12.26], [2.94, 0.0, 12.26], [0.0, 0.0, 12.26], [2.94, 6.24, 14.34], [2.94, 2.08, 14.34], [0.0, 0.0, 16.42], [2.94, 4.16, 16.42], [0.0, 4.16, 16.42], [2.94, 2.08, 18.5], [2.94, 6.24, 18.5], [0.0, 4.16, 20.58], [2.94, 0.0, 20.58], [0.0, 0.0, 20.58], [2.88, 6.04, 22.5], [3.17, 2.19, 22.59], [5.19, 8.17, 24.15], [3.92, 4.21, 25.58], [0.82, 2.92, 25.31], [2.05, 6.95, 25.9], [0.81, 2.9, 49.11], [5.19, 4.97, 49.03], [3.71, 2.89, 49.22], [3.74, 4.97, 47.06], [2.26, 2.89, 47.01], [0.81, 4.97, 47.02], [0.81, 2.88, 44.91], [5.22, 4.96, 44.93], [3.74, 2.88, 44.92], [3.75, 4.96, 42.82], [2.27, 2.88, 42.82], [0.79, 4.96, 42.82], [0.81, 2.88, 40.7], [5.21, 4.96, 40.7], [3.73, 2.88, 40.7], [3.75, 4.96, 38.58], [2.27, 2.88, 38.58], [0.79, 4.96, 38.58], [0.81, 2.88, 36.46], [5.21, 4.96, 36.46], [3.73, 2.88, 36.46], [3.75, 4.96, 34.34], [2.27, 2.88, 34.34], [0.79, 4.96, 34.34], [0.81, 2.89, 32.24], [5.21, 4.96, 32.24], [3.73, 2.88, 32.25], [3.74, 4.93, 30.14], [2.24, 2.9, 30.12], [0.8, 4.96, 30.15], [0.77, 2.9, 27.85], [5.2, 4.98, 28.1], [3.69, 2.82, 28.03], [0.81, 7.05, 49.11], [5.19, 0.82, 49.03], [3.71, 7.05, 49.22], [3.74, 0.81, 47.06], [2.26, 7.05, 47.01], [0.81, 0.81, 47.02], [0.81, 7.04, 44.91], [5.22, 0.81, 44.93], [3.74, 7.04, 44.92], [3.75, 0.8, 42.82], [2.27, 7.04, 42.82], [0.79, 0.8, 42.82], [0.81, 7.04, 40.7], [5.21, 0.8, 40.7], [3.73, 7.04, 40.7], [3.75, 0.8, 38.58], [2.27, 7.04, 38.58], [0.79, 0.8, 38.58], [0.81, 7.04, 36.46], [5.21, 0.8, 36.46], [3.73, 7.04, 36.46], [3.75, 0.8, 34.34], [2.27, 7.04, 34.34], [0.79, 0.8, 34.34], [0.82, 7.04, 32.24], [5.22, 0.81, 32.23], [3.74, 7.04, 32.24], [3.74, 0.85, 30.15], [2.27, 7.04, 30.12], [0.84, 0.82, 30.16], [0.79, 7.04, 28.03], [5.24, 0.82, 28.17], [3.93, 7.06, 28.24]], "relaxed_positions_A": [[2.94, 7.05, 6.78], [5.88, 8.3, 8.56], [2.93, 4.54, 7.99], [5.88, 4.3, 8.39], [2.93, 1.88, 9.99], [2.94, 5.79, 10.54], [0.0, 4.16, 12.26], [2.94, 0.0, 12.26], [0.0, 0.0, 12.26], [2.94, 6.24, 14.34], [2.94, 2.08, 14.34], [0.0, 0.0, 16.42], [2.94, 4.16, 16.42], [0.0, 4.16, 16.42], [2.94, 2.08, 18.5], [2.94, 6.24, 18.5], [0.0, 4.16, 20.58], [2.94, 0.0, 20.58], [0.0, 0.0, 20.58], [2.77, 6.04, 22.56], [3.19, 2.17, 22.68], [5.3, 8.05, 23.98], [3.99, 4.26, 25.6], [0.73, 2.75, 25.37], [2.11, 7.11, 25.97], [0.8, 2.89, 49.13], [5.19, 4.97, 49.05], [3.7, 2.89, 49.24], [3.73, 4.97, 47.08], [2.25, 2.89, 47.03], [0.81, 4.96, 47.03], [0.81, 2.88, 44.93], [5.21, 4.96, 44.95], [3.73, 2.88, 44.94], [3.74, 4.96, 42.83], [2.27, 2.88, 42.83], [0.78, 4.96, 42.83], [0.8, 2.88, 40.71], [5.21, 4.96, 40.71], [3.72, 2.88, 40.71], [3.74, 4.96, 38.6], [2.27, 2.88, 38.6], [0.78, 4.96, 38.6], [0.8, 2.88, 36.48], [5.21, 4.96, 36.48], [3.72, 2.88, 36.48], [3.74, 4.96, 34.36], [2.27, 2.88, 34.36], [0.78, 4.96, 34.36], [0.81, 2.88, 32.24], [5.21, 4.96, 32.26], [3.73, 2.88, 32.26], [3.74, 4.94, 30.14], [2.27, 2.89, 30.15], [0.81, 4.95, 30.16], [0.82, 2.95, 27.87], [5.26, 4.99, 28.12], [3.68, 2.84, 28.01], [0.8, 7.05, 49.13], [5.19, 0.81, 49.05], [3.7, 7.05, 49.24], [3.73, 0.81, 47.08], [2.25, 7.04, 47.03], [0.81, 0.81, 47.03], [0.81, 7.04, 44.93], [5.21, 0.8, 44.95], [3.73, 7.04, 44.94], [3.74, 0.8, 42.83], [2.27, 7.04, 42.83], [0.78, 0.8, 42.83], [0.8, 7.04, 40.71], [5.21, 0.8, 40.71], [3.72, 7.04, 40.71], [3.74, 0.8, 38.6], [2.27, 7.04, 38.6], [0.78, 0.8, 38.6], [0.8, 7.04, 36.48], [5.21, 0.8, 36.48], [3.72, 7.04, 36.48], [3.74, 0.8, 34.36], [2.27, 7.04, 34.36], [0.78, 0.8, 34.36], [0.81, 7.04, 32.24], [5.21, 0.8, 32.25], [3.73, 7.04, 32.25], [3.74, 0.83, 30.13], [2.28, 7.03, 30.11], [0.85, 0.82, 30.17], [0.79, 7.05, 28.04], [5.26, 0.86, 28.18], [3.94, 7.07, 28.21]], "largest_force_eV_per_A": 0.066}, "notes_on_the_results": {"warnings": ["CsPbBr₃'s bare levels, and so the dipole, are those of its partly filled plane, and may be far from a real surface's. So may the line-up, where the crystals hardly bond.", "Alone, the slab of TiPtGe has states deep in its gap, as a face that isn't fully reconstructed does. Its bare levels, the dipole and the work may therefore be far from a real surface's, and so may the line-up where the crystals hardly bond.", "The joined cell has rearranged, moving an atom of Br in CsPbBr₃ by 1.7 Å, and another search could end elsewhere.", "The comparison with measurements had no search of the whole zone, and took every spin–orbit shift from r²SCAN, so it doesn't test how the edges of CsPbBr₃ are found here."]}, "run_times": ["structure search with the learned potential PET-MAD and D3 (91 atoms): 157 s on 16 vCPUs (Intel Xeon).", "r²SCAN+rVV10 potentials and edges of a bulk crystal in our DFT code, 2 runs (3 to 5 atoms): 4 to 5 s each on 16 vCPUs (AMD EPYC).", "HSE06 band edges of a bulk crystal in our DFT code, 2 runs (3 to 5 atoms): 8 to 9 s each on 16 vCPUs (AMD EPYC).", "r²SCAN+rVV10 relaxation of a slab in our DFT code, 3 runs (25 to 91 atoms): 31 to 169 s each on 16 vCPUs (AMD EPYC).", "r²SCAN+rVV10 single point of a slab in our DFT code, 3 runs (25 to 91 atoms): 18 to 140 s each on 16 vCPUs (AMD EPYC).", "HSE06 band edges of CsPbBr₃, at listed points and over the zone, in our DFT code (5 atoms): 12 s on 16 vCPUs (Intel Xeon).", "HSE06 band edges of CsPbBr₃ over the zone, without and with spin–orbit coupling, each started from r²SCAN, in our DFT code (5 atoms): 129 s on 16 vCPUs (Intel Xeon).", "HSE06 band edges of TiPtGe, at listed points and over the zone, in our DFT code (3 atoms): 16 s on 16 vCPUs (Intel Xeon)."]}